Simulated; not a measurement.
{"series": "Adsorption of the methylaluminium chlorides on 4H-SiC(0001), with one OH on each top Si atom", "what_changes": "the number of Cl", "about": "These values are gathered from the members' own records, and the series may have further members that aren't given here. A pair of members is compared in the methods that have both. The methods disagree on it if two put it in opposite orders, each by more than any stated margin, and it's otherwise too close to tell if one is within that margin. Signs are counted likewise. A percentage is null where the mean size is within the margin. Agreement between methods doesn't show that they're right.", "quantities": [{"quantity": "adsorption energy, in eV", "methods_and_checks": ["Plane-wave PAW DFT, with one adsorbate in a periodic slab's cell. A learned potential proposed the poses, r²SCAN+rVV10 relaxed the best, and the other functionals took its lowest structure, which they relaxed again on metals and left as it was elsewhere, so another form may be lower in them. Each value is for the lowest structure found in which the adsorbate stays whole, counted from the clean slab and the free adsorbate, and is negative for binding. A member that reacted in every start, or in effect in its lowest structure, is missing. Reactions weren't searched for and no barrier was calculated, so a member with no remark on a lower product may be only metastable too. Members can also differ in their cell, as each one's coverage shows, and unlike surfaces in their slab's thickness and in how fully they're ended."], "members": [{"member": "AlMe3", "note": "1.0 per nm²; Al bonded to the surface's O at 2.06 Å; counted from the monomer, though its vapour can be largely dimers; its class is unchecked against measurements", "r²SCAN+rVV10": -0.83, "rev-vdW-DF2": -0.64, "RPBE-D3": -0.57, "HSE06-D3": -0.82, "ωB97M-V": -0.82}, {"member": "AlMe2Cl", "note": "1.0 per nm²; Al bonded to the surface's O at 2.00 Å, hydrogen-bonded; counted from the monomer, though its vapour can be largely dimers; its class is unchecked against measurements", "r²SCAN+rVV10": -1.03, "rev-vdW-DF2": -0.86, "RPBE-D3": -0.76, "HSE06-D3": -1.06, "ωB97M-V": -1.01}, {"member": "AlCl3", "note": "1.0 per nm²; Al bonded to the surface's O at 2.04 Å, hydrogen-bonded; counted from the monomer, though its vapour can be largely dimers; its class is unchecked against measurements", "r²SCAN+rVV10": -1.77, "rev-vdW-DF2": -1.51, "RPBE-D3": -1.25, "HSE06-D3": -1.84, "ωB97M-V": -1.74}], "agreement": {"margin": 0.05, "all methods": {"on_each_member's_sign": {"agree": 3, "disagree": 0}, "on_each_pair's_order": {"agree": 3, "disagree": 0}}, "rev-vdW-DF2 against r²SCAN+rVV10": {"on_each_member's_sign": {"agree": 3, "disagree": 0}, "on_each_pair's_order": {"agree": 3, "disagree": 0}, "mean_difference": 0.207, "mean_absolute_difference_as_percent_of_the_mean_size": 17.1, "mean_absolute_difference_in_changes_between_members_as_percent_of_their_mean_size": 9.6}, "RPBE-D3 against r²SCAN+rVV10": {"on_each_member's_sign": {"agree": 3, "disagree": 0}, "on_each_pair's_order": {"agree": 3, "disagree": 0}, "mean_difference": 0.35, "mean_absolute_difference_as_percent_of_the_mean_size": 28.9, "mean_absolute_difference_in_changes_between_members_as_percent_of_their_mean_size": 27.7}, "HSE06-D3 against r²SCAN+rVV10": {"on_each_member's_sign": {"agree": 3, "disagree": 0}, "on_each_pair's_order": {"agree": 3, "disagree": 0}, "mean_difference": -0.03, "mean_absolute_difference_as_percent_of_the_mean_size": 3.0, "mean_absolute_difference_in_changes_between_members_as_percent_of_their_mean_size": 8.5}, "ωB97M-V against r²SCAN+rVV10": {"on_each_member's_sign": {"agree": 3, "disagree": 0}, "on_each_pair's_order": {"agree": 3, "disagree": 0}, "mean_difference": 0.02, "mean_absolute_difference_as_percent_of_the_mean_size": 1.7, "mean_absolute_difference_in_changes_between_members_as_percent_of_their_mean_size": 2.1}}}]}